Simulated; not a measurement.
{"subject": "Diffusion of P in place of Al, with one Al vacancy, along the (112)[1-10] symmetric tilt boundary of CuAl2 (θ phase)", "series": ["Vacancies, alone or with a guest, diffusing along the (112)[1-10] symmetric tilt boundary of CuAl2 (θ phase), in which the moving element changes", "Diffusion of P in place of Al, with one Al vacancy, along grain boundaries of CuAl2 (θ phase), in which the boundary changes"], "method": "Plane-wave PAW r²SCAN in our DFT code, at a cutoff of 450 eV, with no spin–orbit coupling, zero-point energy, tunnelling or entropy. The periodic cell has 138 sites and one defect, 9.8 Å from its images. Its size is fixed, as are the atoms at its second boundary, 12.1 Å away. The perfect crystal's cell has 96 sites, and meshes that are about as dense. A learned potential proposed the defect's forms and the hops between them, some of several atoms at once, within about 4.5 Å of the boundary. An optimiser of ours then relaxed on r²SCAN's forces the forms that might be lowest, and the forms and saddles of the lowest routes, aiming at 0.03 eV/Å, on 6 k-points and with a Gaussian smearing of 0.25 eV. Those runs had no spin. It passed by those of the host's hops that the potential, corrected by the case's DFT results, put about 0.3 eV or more under their route's top. For some lesser hop it found only a path that stays under the route's top, and no saddle. Hops in which atoms pass from site to site in a ring round the cell, or that take an antisite about half its width from the rest of the defect, were left out. Each relaxed hop was traced from end to end, in steps that move no atom by more than about 1 Å, so a short one may have no points but its ends and its top. No frequencies were calculated. Each energy is a single point on 31 k-points, with a search for lower electronic states, extrapolated from a smearing of 0.15 eV. There the program solves a few k-points and interpolates to the rest, and the search's trials take a coarser mesh. The other methods are such single points on r²SCAN's deciding structures, on 31 k-points, scaled to their own volume of CuAl2: PBEsol (360 eV, lengths × 1.0011) and RPBE (360 eV, lengths × 1.0199). Lengths, charges and moments are r²SCAN's. A route is a chain of hops that carries P on without end, at least partly along the named direction, and its migration barrier is its highest point over that defect's lowest form. A guest and its vacancy or extra atom travel together, within about half the cell's width, so routes on which they part are left out. Of the host's atoms only Al was sent from site to site, so forms and routes with antisites weren't sought, though any that turned up count. They could raise or lower the barrier. Each migration barrier counts from the lowest state in its own cell, so where the boundary binds the mover it can have a higher one than the crystal and still carry more.", "known_errors": "In random cases without a gap, a second search, twice as hard and on another potential, changed the easiest direction's value by 0.03 eV on average (2% of the mean value), and by over 0.1 eV in 4 of 32, and the other direction's by 0.02 eV on average (1% of the mean value), and by over 0.1 eV in 3 of 32. In tests, mostly of metals' grain boundaries, a new search in a cell of about twice the area changed the easiest direction's value by 0.15 eV on average (8% of the mean value), and by over 0.1 eV in 7 of 12, and the other direction's by 0.13 eV on average (6% of the mean value), and by over 0.1 eV in 3 of 11. One ordered boundary or interface at 0 K isn't a real one, which is more disordered and has many routes. ", "lab_check": "Too few measurements could be compared to pass or fail our migration barriers in conducting compounds. The mean error of r²SCAN was 1.56 eV for 3 loosely measured activation energies of guests in films of TiN (205% of their size, with all of ours too high). Such measurements disagree widely, and a film may have open gaps between its grains.", "clean_boundary": {"method": "r²SCAN", "crystal": "θ phase", "disorientation_deg": 59.03, "energy_J_m2": 0.232, "excess_volume_A": 0.06, "roomiest_hole_radius_A": 2.33, "roomiest_hole_radius_in_the_bulk_A": 1.85, "repeat_in_coincidence_cells": 2, "found_by": "A search of 14,672 trials on interatomic potentials, ranked by the learned PET-MAD, varied the grains' slide, the boundary's number of atoms and its repeat, at the crystal's composition. r²SCAN relaxed the lowest candidates, and this is the lowest of those that ended soundly, or the simplest that ties with it."}, "doubts": ["At the boundary a lone Al vacancy's lowest form has antisites in r²SCAN. Those weren't sought systematically beside the guest, so the pair may be only metastable, and its values don't compare with that vacancy's.", "Some of these results are doubtful; see the notes after them."], "in_the_perfect_crystal": [{"defect": "P in place of Al, with one Al vacancy", "searched": {"PET-MAD": {"starts": 122, "forms": 37, "paths": 229}, "r²SCAN": {"forms": 7, "paths": 2, "further_tops_looked_at": 6}}, "forms": [{"form": "A", "P": {"neighbours_A": {"Cu": [2.34, 2.35], "Al": [2.42, 2.43, 2.44]}, "next_atom_beyond_those_A": 3.18, "Voronoi_volume_A3": 16.7, "from_the_nearest_Al_site_A": 0.93, "Bader_charge_e": -1.66}, "emptiest_Al_site_before_it_was_emptied": {"neighbours_A": {"Cu": [2.56, 2.56, 2.56, 2.56], "Al": [2.7, 2.85, 2.85, 3.07, 3.07, 3.07, 3.07, 3.19, 3.19, 3.19, 3.19]}, "next_atom_beyond_those_A": 4.24, "Voronoi_volume_A3": 15.6}, "nearest_atom_to_that_site_now_A": 2.42, "P_to_that_A": 2.42, "over_the_lowest_form_eV": {"r²SCAN": 0.0}}, {"form": "B", "P": {"neighbours_A": {"Cu": [2.31, 2.42], "Al": [2.38, 2.42, 2.57]}, "next_atom_beyond_those_A": 3.08, "Voronoi_volume_A3": 17.2, "from_the_nearest_Al_site_A": 0.98, "Bader_charge_e": -1.51}, "emptiest_Al_site_before_it_was_emptied": {"neighbours_A": {"Cu": [2.56, 2.56, 2.56, 2.56], "Al": [2.7, 2.85, 2.85, 3.07, 3.07, 3.07, 3.07, 3.19, 3.19, 3.19, 3.19]}, "next_atom_beyond_those_A": 4.24, "Voronoi_volume_A3": 15.6}, "nearest_atom_to_that_site_now_A": 2.18, "P_to_that_A": 2.18, "over_the_lowest_form_eV": {"r²SCAN": 0.18}}, {"form": "C", "P": {"neighbours_A": {"Cu": [2.41, 2.48, 2.56, 2.58], "Al": [2.49, 2.72]}, "next_atom_beyond_those_A": 3.04, "Voronoi_volume_A3": 16.0, "from_the_nearest_Al_site_A": 0.2, "Bader_charge_e": -1.13}, "emptiest_Al_site_before_it_was_emptied": {"neighbours_A": {"Cu": [2.56, 2.56, 2.56, 2.56], "Al": [2.7, 2.85, 2.85, 3.07, 3.07, 3.07, 3.07, 3.19, 3.19, 3.19, 3.19]}, "next_atom_beyond_those_A": 4.24, "Voronoi_volume_A3": 15.6}, "nearest_atom_to_that_site_now_A": 2.54, "P_to_that_A": 2.88, "over_the_lowest_form_eV": {"r²SCAN": 0.23}}, {"form": "D", "P": {"neighbours_A": {"Cu": [2.42, 2.42, 2.58, 2.61], "Al": [2.48, 2.85, 2.89]}, "next_atom_beyond_those_A": 3.03, "Voronoi_volume_A3": 15.4, "from_the_nearest_Al_site_A": 0.14, "Bader_charge_e": -1.12}, "emptiest_Al_site_before_it_was_emptied": {"neighbours_A": {"Cu": [2.56, 2.56, 2.56, 2.56], "Al": [2.7, 2.85, 2.85, 3.07, 3.07, 3.07, 3.07, 3.19, 3.19, 3.19, 3.19]}, "next_atom_beyond_those_A": 4.24, "Voronoi_volume_A3": 15.6}, "nearest_atom_to_that_site_now_A": 2.56, "P_to_that_A": 3.06, "over_the_lowest_form_eV": {"r²SCAN": 0.23}}], "main_hops": [{"hop": 1, "between_forms": ["B", "C"], "atoms_that_move_A": [["P", 2.01]], "P_at_the_top": {"neighbours_A": {"Cu": [2.25], "Al": [2.36, 2.36, 2.65, 2.66]}, "next_atom_beyond_those_A": 3.07, "Voronoi_volume_A3": 18.1, "Bader_charge_e": -1.61}, "top_over_its_two_ends_eV": {"r²SCAN": [0.16, 0.11]}, "top_over_the_lowest_form_eV": {"r²SCAN": 0.33}}, {"hop": 2, "between_forms": ["B", "D"], "atoms_that_move_A": [["Al", 2.8], ["P", 0.98]], "P_at_the_top": {"neighbours_A": {"Cu": [2.38, 2.45], "Al": [2.46, 2.46, 2.49, 2.63]}, "next_atom_beyond_those_A": 3.0, "Voronoi_volume_A3": 16.0, "Bader_charge_e": -1.69}, "top_over_its_two_ends_eV": {"r²SCAN": [0.74, 0.69]}, "top_over_the_lowest_form_eV": {"r²SCAN": 0.92}}], "lowest_route_in_any_direction": {"hops_in_a_repeat": 8, "repeat_A": 4.8, "highest_hop": 2, "migration_barrier_eV": {"r²SCAN": 0.92, "PBEsol": 0.83, "RPBE": 0.81}}}], "at_the_boundary": [{"defect": "P in place of Al, with one Al vacancy", "searched": {"PET-MAD": {"starts": 732, "forms": 523, "paths": 611}, "r²SCAN": {"forms": 84, "paths": 52, "further_tops_looked_at": 27}}, "forms": [{"form": "A", "P": {"height_A": 0.45, "neighbours_A": {"Cu": [2.32, 2.53], "Al": [2.39, 2.44, 2.62, 2.69]}, "next_atom_beyond_those_A": 3.0, "Voronoi_volume_A3": 15.0, "from_the_nearest_Al_site_A": 0.76}, "emptiest_Al_site_before_it_was_emptied": {"height_A": 0.2, "neighbours_A": {"Cu": [2.45, 2.46, 2.54], "Al": [2.72, 2.76, 2.81, 2.84, 2.84, 2.87, 2.9, 3.06]}, "next_atom_beyond_those_A": 3.19, "Voronoi_volume_A3": 14.9}, "nearest_atom_to_that_site_now_A": 1.07, "P_to_that_A": 4.43, "host_atoms_well_off_their_sites": 2, "over_the_lowest_form_eV": {"r²SCAN": 0.0}}, {"form": "B", "P": {"height_A": 2.14, "neighbours_A": {"Cu": [2.37, 2.39], "Al": [2.44, 2.47, 2.5]}, "next_atom_beyond_those_A": 2.85, "Voronoi_volume_A3": 17.3, "from_the_nearest_Al_site_A": 1.12}, "emptiest_Al_site_before_it_was_emptied": {"height_A": 0.22, "neighbours_A": {"Cu": [2.43, 2.46, 2.49], "Al": [2.66, 2.68, 2.82, 2.92, 2.94, 2.96, 2.99, 3.01, 3.06]}, "next_atom_beyond_those_A": 3.76, "Voronoi_volume_A3": 14.9}, "nearest_atom_to_that_site_now_A": 1.51, "P_to_that_A": 3.02, "host_atoms_well_off_their_sites": 1, "over_the_lowest_form_eV": {"r²SCAN": 0.0}}, {"form": "C", "P": {"height_A": 0.61, "neighbours_A": {"Cu": [2.3, 2.41, 2.55], "Al": [2.38, 2.46, 2.7]}, "next_atom_beyond_those_A": 3.07, "Voronoi_volume_A3": 15.4, "from_the_nearest_Al_site_A": 0.57}, "emptiest_Al_site_before_it_was_emptied": {"height_A": 1.32, "neighbours_A": {"Cu": [2.51, 2.52, 2.56, 3.12], "Al": [2.72, 2.83, 2.91, 2.96, 3.01, 3.09, 3.09, 3.13]}, "next_atom_beyond_those_A": 3.21, "Voronoi_volume_A3": 16.2}, "nearest_atom_to_that_site_now_A": 2.5, "P_to_that_A": 2.75, "over_the_lowest_form_eV": {"r²SCAN": 0.62}}, {"form": "D", "P": {"height_A": 0.69, "neighbours_A": {"Cu": [2.38, 2.42, 2.43, 2.65], "Al": [2.48, 2.7]}, "next_atom_beyond_those_A": 3.1, "Voronoi_volume_A3": 16.3, "from_the_nearest_Al_site_A": 0.68}, "emptiest_Al_site_before_it_was_emptied": {"height_A": 0.22, "neighbours_A": {"Cu": [2.43, 2.46, 2.49], "Al": [2.66, 2.68, 2.82, 2.92, 2.94, 2.96, 2.99, 3.01, 3.06]}, "next_atom_beyond_those_A": 3.76, "Voronoi_volume_A3": 14.9}, "nearest_atom_to_that_site_now_A": 1.84, "P_to_that_A": 2.53, "over_the_lowest_form_eV": {"r²SCAN": 0.7}}, {"form": "E", "P": {"height_A": 0.86, "neighbours_A": {"Cu": [2.36, 2.39, 2.49, 2.53, 2.85], "Al": [2.5, 2.65, 2.7]}, "next_atom_beyond_those_A": 3.02, "Voronoi_volume_A3": 14.9, "from_the_nearest_Al_site_A": 0.28}, "emptiest_Al_site_before_it_was_emptied": {"height_A": 2.22, "neighbours_A": {"Cu": [2.41, 2.44, 2.52, 2.61], "Al": [2.7, 2.75, 2.83, 2.9, 2.91, 2.92]}, "next_atom_beyond_those_A": 3.13, "Voronoi_volume_A3": 14.6}, "nearest_atom_to_that_site_now_A": 2.29, "P_to_that_A": 2.48, "over_the_lowest_form_eV": {"r²SCAN": 0.89}}, {"form": "F", "P": {"height_A": 0.83, "neighbours_A": {"Cu": [2.39, 2.48, 2.54, 2.58, 2.82], "Al": [2.49, 2.69, 2.76, 3.0, 3.13]}, "next_atom_beyond_those_A": 3.54, "Voronoi_volume_A3": 15.8, "from_the_nearest_Al_site_A": 0.29}, "emptiest_Al_site_before_it_was_emptied": {"height_A": 2.05, "neighbours_A": {"Cu": [2.47, 2.52, 2.54, 2.92], "Al": [2.67, 2.72, 2.81, 2.83, 3.06, 3.09]}, "next_atom_beyond_those_A": 3.14, "Voronoi_volume_A3": 16.0}, "nearest_atom_to_that_site_now_A": 2.44, "P_to_that_A": 2.45, "over_the_lowest_form_eV": {"r²SCAN": 1.02}}], "main_hops": [{"hop": 1, "between_forms": ["one that isn't listed", "one that isn't listed"], "atoms_that_move_A": [["P", 1.86]], "P_at_the_top": {"height_A": 1.12, "neighbours_A": {"Al": [2.35, 2.41, 2.42], "Cu": [2.44]}, "next_atom_beyond_those_A": 2.71, "Voronoi_volume_A3": 16.3}, "top_over_the_lowest_form_eV": {"r²SCAN": 1.09}}, {"hop": 2, "between_forms": ["D", "C"], "atoms_that_move_A": [["P", 2.41]], "P_at_the_top": {"height_A": 0.79, "neighbours_A": {"Cu": [2.28, 2.29, 2.47, 2.59], "Al": [2.39, 2.64]}, "next_atom_beyond_those_A": 2.95, "Voronoi_volume_A3": 16.2}, "top_over_its_two_ends_eV": {"r²SCAN": [0.45, 0.53]}, "top_over_the_lowest_form_eV": {"r²SCAN": 1.15}}, {"hop": 3, "between_forms": ["E", "F"], "atoms_that_move_A": [["Al", 2.68]], "Al_at_the_top": {"height_A": 2.42, "neighbours_A": {"P": [2.4], "Cu": [2.48, 2.48, 2.59], "Al": [2.61, 2.67, 2.89]}, "next_atom_beyond_those_A": 3.14, "Voronoi_volume_A3": 16.6}, "top_over_its_two_ends_eV": {"r²SCAN": [0.28, 0.15]}, "top_over_the_lowest_form_eV": {"r²SCAN": 1.17}}], "lowest_route_along_[1-10]": {"hops_in_a_repeat": 26, "repeat_A": {"[1-10]": 8.49, "[11-1]": 4.88}, "highest_hop": 3, "migration_barrier_eV": {"r²SCAN": 1.17, "PBEsol": 1.12, "RPBE": 1.04}}, "lowest_route_along_[11-1]": {"hops_in_a_repeat": 26, "repeat_A": {"[1-10]": 8.49, "[11-1]": 4.88}, "highest_hop": 3, "migration_barrier_eV": {"r²SCAN": 1.17, "PBEsol": 1.12, "RPBE": 1.04}}}], "result": {"in the perfect crystal": {"migration_barrier_eV": {"r²SCAN": 0.92, "PBEsol": 0.83, "RPBE": 0.81}}, "along [1-10]": {"migration_barrier_eV": {"r²SCAN": 1.17, "PBEsol": 1.12, "RPBE": 1.04}}, "along [11-1]": {"migration_barrier_eV": {"r²SCAN": 1.17, "PBEsol": 1.12, "RPBE": 1.04}}, "segregation_energy_eV_negative_if_bound": {"r²SCAN": -0.94, "PBEsol": -1.04, "RPBE": -0.88}, "easiest_top_over_the_lowest_state_in_the_perfect_crystal_eV": {"r²SCAN": 0.23, "PBEsol": 0.08, "RPBE": 0.16}, "easiest_direction_less_the_perfect_crystal_eV": {"r²SCAN": 0.25, "PBEsol": 0.29, "RPBE": 0.23}, "agreement": "The methods agree on the sign. In r²SCAN, PBEsol and RPBE the migration barrier is higher along the boundary. They span 0.06 eV, or 21% of the largest.", "with_the_segregation_energy_counted": {"about": "That difference plus the segregation energy is the change in the activation energy of the flux that this defect carries, while it's dilute and in equilibrium with the perfect crystal. A strongly bound one soon fills its sites, and then gains less. Another defect may carry more.", "easiest_direction_less_the_perfect_crystal_eV": {"r²SCAN": -0.69, "PBEsol": -0.75, "RPBE": -0.64}, "agreement": "The methods agree on the sign. In r²SCAN, PBEsol and RPBE that flux has a lower activation energy along the boundary. They span 0.11 eV, or 15% of the largest."}, "second_code": "On the same structures and the relaxations' k-points, r²SCAN gives the easiest route a migration barrier of 1.23 eV in our DFT code and 1.23 eV in VASP, 1% apart.", "log10_rates": {"about": "The common logarithm of (kT/h) exp(−E/kT), per second, with that migration barrier as E. The prefactor is assumed, and entropies and correlation are left out, so it may be off by a few powers of ten. It's for a defect that is already there.", "at_100_C": {"easiest direction": {"r²SCAN": -2.9, "PBEsol": -2.2, "RPBE": -1.2, "spread": 1.7}, "perfect crystal": {"r²SCAN": 0.5, "PBEsol": 1.7, "RPBE": 2.0, "spread": 1.5}}, "at_400_C": {"easiest direction": {"r²SCAN": 4.4, "PBEsol": 4.8, "RPBE": 5.4, "spread": 1.0}, "perfect crystal": {"r²SCAN": 6.3, "PBEsol": 6.9, "RPBE": 7.1, "spread": 0.8}}}}, "structures": {"of": "P in place of Al, with one Al vacancy, at the boundary, relaxed in r²SCAN", "cell_A": [[8.4873, 4.8752, 0.0], [0.0, 9.7504, 0.0], [0.0, 0.0, 24.1337]], "boundary_at_z_A": 12.07, "symbols": "Cu Cu Cu Cu Cu Cu Cu Cu Cu Cu Cu Al Al Al Al Al Al Al Al Al Al Al Al Al Al Al Cu Cu Cu Cu Cu Cu Cu Cu Cu Cu Cu Cu Cu Cu Cu Cu Cu Cu Cu Cu Cu Cu Cu Cu Cu Cu Cu Cu Cu Cu Cu Cu Cu Cu Cu Al Al Al Al Al Al Al Al Al Al Al Al Al Al Al Al Al Al Al Al Al Al Al Al Al Al Al Al Al Al Al Al Al Al Al Al Al Al Al Al Al Al Al Al Al Al Al Al Al Al Al Al Al Al Al Al Al Al Al Al Al Al Al Al Al Al Al Al Al Al Al Al Al Al Al P", "lowest_form_A": [[2.21, 10.49, 0.03], [5.4, 8.66, 0.21], [7.33, 7.24, 1.54], [7.44, 12.09, 1.56], [3.24, 7.19, 1.64], [3.24, 2.31, 1.65], [5.28, 12.27, 22.18], [5.28, 7.36, 22.19], [1.08, 7.25, 22.24], [1.07, 2.35, 22.29], [2.49, 5.52, 24.07], [5.26, 6.21, 0.24], [5.37, 11.35, 0.3], [1.02, 3.48, 0.87], [1.04, 8.43, 1.06], [6.68, 4.68, 1.79], [3.84, 9.62, 1.83], [6.82, 9.65, 1.85], [3.94, 4.65, 1.85], [4.6, 9.84, 22.17], [7.44, 8.48, 22.81], [7.35, 13.24, 23.09], [3.24, 3.05, 23.46], [3.14, 7.98, 23.46], [8.26, 5.86, 23.91], [8.46, 10.73, 23.94], [7.45, 6.03, 3.75], [7.48, 10.92, 3.81], [3.23, 6.0, 3.81], [3.21, 10.9, 3.82], [7.46, 4.82, 5.87], [7.46, 9.71, 5.88], [3.21, 9.69, 5.88], [3.22, 4.82, 5.89], [7.49, 13.36, 8.0], [7.45, 8.52, 7.96], [3.2, 8.49, 7.97], [3.21, 3.62, 7.96], [3.16, 2.42, 10.12], [3.29, 7.27, 10.09], [7.49, 7.27, 10.05], [7.45, 12.12, 10.19], [7.57, 8.43, 12.25], [7.08, 3.82, 12.26], [3.18, 6.0, 12.34], [1.01, 7.53, 13.42], [1.06, 2.6, 13.71], [5.3, 7.48, 13.66], [5.29, 12.28, 13.66], [1.06, 8.59, 15.77], [1.05, 3.79, 15.83], [5.22, 8.61, 15.86], [5.22, 3.76, 15.85], [1.01, 9.8, 17.89], [1.02, 4.93, 17.93], [5.25, 4.94, 17.96], [5.25, 9.82, 17.96], [1.01, 1.24, 20.0], [1.01, 6.12, 20.01], [5.26, 6.15, 20.05], [5.25, 11.01, 20.06], [1.12, 5.88, 2.4], [1.08, 1.11, 2.41], [5.34, 12.12, 3.08], [5.32, 7.29, 3.1], [8.24, 13.32, 3.78], [8.24, 8.42, 3.8], [2.41, 3.54, 3.82], [2.43, 8.4, 3.82], [5.35, 4.73, 4.47], [5.34, 9.61, 4.48], [1.08, 1.22, 5.24], [1.1, 6.09, 5.23], [6.71, 7.26, 5.87], [6.7, 12.14, 5.9], [3.99, 7.26, 5.89], [3.98, 2.37, 5.89], [1.09, 8.44, 6.54], [1.09, 3.57, 6.54], [5.35, 4.88, 7.31], [5.34, 9.78, 7.31], [8.21, 10.94, 8.04], [8.24, 6.07, 7.97], [2.44, 10.95, 7.98], [2.44, 6.06, 7.98], [5.36, 7.24, 8.59], [5.33, 12.13, 8.59], [1.12, 8.44, 9.36], [1.08, 3.72, 9.33], [6.78, 9.69, 10.15], [6.66, 4.86, 9.97], [4.03, 9.76, 9.94], [3.9, 4.84, 10.07], [1.14, 6.0, 10.74], [1.05, 1.88, 11.35], [5.25, 11.8, 11.3], [5.45, 6.92, 11.33], [-1.01, 1.28, 13.31], [3.15, 8.46, 12.22], [3.13, 3.38, 12.42], [7.4, 10.99, 12.72], [1.89, 10.04, 13.92], [5.04, 4.97, 13.59], [1.27, 5.03, 13.56], [4.65, 9.94, 13.78], [7.36, 8.82, 14.61], [7.39, 13.41, 14.65], [3.16, 2.5, 15.18], [3.12, 7.32, 14.96], [0.22, 1.35, 15.86], [0.28, 6.22, 15.84], [6.04, 11.09, 15.89], [5.99, 6.21, 15.86], [3.14, 9.87, 16.51], [3.14, 5.1, 16.5], [7.38, 13.41, 17.34], [7.38, 8.55, 17.32], [1.78, 7.37, 17.92], [1.79, 2.49, 17.93], [4.48, 7.38, 17.96], [4.49, 12.26, 17.95], [7.38, 6.19, 18.58], [7.38, 11.06, 18.6], [3.12, 9.72, 19.35], [3.14, 4.86, 19.36], [0.21, 3.62, 19.99], [0.22, 8.5, 19.99], [6.04, 3.68, 20.04], [6.02, 8.57, 20.06], [3.13, 7.39, 20.69], [3.13, 2.5, 20.69], [7.38, 5.94, 21.37], [7.39, 10.93, 21.4], [1.73, 4.75, 21.91], [1.75, 9.66, 21.92], [4.55, 4.93, 22.07], [0.74, 9.28, 11.62]], "top_of_the_easiest_route_A": [[2.21, 10.49, 0.03], [5.4, 8.66, 0.21], [7.33, 7.24, 1.54], [7.44, 12.09, 1.56], [3.24, 7.19, 1.64], [3.24, 2.31, 1.65], [5.28, 12.27, 22.18], [5.28, 7.36, 22.19], [1.08, 7.25, 22.24], [1.07, 2.35, 22.29], [2.49, 5.52, 24.07], [5.26, 6.21, 0.24], [5.37, 11.35, 0.3], [1.02, 3.48, 0.87], [1.04, 8.43, 1.06], [6.68, 4.68, 1.79], [3.84, 9.62, 1.83], [6.82, 9.65, 1.85], [3.94, 4.65, 1.85], [4.6, 9.84, 22.17], [7.44, 8.48, 22.81], [7.35, 13.24, 23.09], [3.24, 3.05, 23.46], [3.14, 7.98, 23.46], [8.26, 5.86, 23.91], [8.46, 10.73, 23.94], [7.46, 6.02, 3.75], [7.5, 10.92, 3.8], [3.24, 5.99, 3.82], [3.23, 10.89, 3.83], [7.5, 4.8, 5.86], [7.51, 9.69, 5.86], [3.22, 9.68, 5.9], [3.23, 4.8, 5.93], [7.53, 13.36, 8.0], [7.46, 8.5, 7.96], [3.32, 8.52, 8.02], [3.26, 3.61, 8.04], [3.3, 2.4, 10.16], [3.24, 7.29, 10.08], [7.45, 7.41, 10.17], [7.38, 12.3, 10.27], [6.1, 9.16, 12.11], [6.16, 4.23, 12.07], [3.12, 6.2, 12.36], [1.11, 7.45, 13.59], [1.03, 2.63, 13.62], [5.21, 7.5, 13.7], [5.24, 12.36, 13.73], [1.0, 8.64, 15.78], [0.98, 3.76, 15.84], [5.23, 8.66, 15.88], [5.25, 3.8, 15.92], [1.0, 9.82, 17.89], [1.0, 4.95, 17.92], [5.25, 4.98, 17.98], [5.24, 9.85, 17.97], [1.0, 1.25, 20.0], [1.0, 6.13, 20.01], [5.25, 6.17, 20.05], [5.25, 11.03, 20.07], [1.14, 5.88, 2.4], [1.09, 1.11, 2.41], [5.35, 12.12, 3.07], [5.33, 7.27, 3.09], [8.26, 13.31, 3.77], [8.26, 8.41, 3.78], [2.43, 3.53, 3.83], [2.44, 8.39, 3.83], [5.36, 4.72, 4.46], [5.36, 9.6, 4.41], [1.11, 1.2, 5.23], [1.12, 6.08, 5.24], [6.73, 7.25, 5.86], [6.74, 12.13, 5.9], [3.99, 7.24, 5.9], [4.0, 2.37, 5.9], [1.14, 8.41, 6.58], [1.12, 3.54, 6.56], [5.39, 4.78, 7.26], [5.36, 9.8, 7.12], [8.18, 10.93, 8.09], [8.3, 6.12, 7.93], [2.52, 10.94, 8.06], [2.43, 6.08, 8.01], [5.33, 7.08, 8.49], [5.39, 12.06, 8.59], [1.2, 8.77, 9.37], [1.11, 3.77, 9.34], [6.75, 5.02, 9.86], [5.89, 9.42, 9.65], [3.88, 4.85, 10.17], [1.09, 6.24, 10.81], [1.19, 1.46, 11.07], [5.34, 6.83, 11.34], [0.15, 8.86, 11.84], [0.05, 3.99, 11.83], [3.16, 8.63, 12.11], [3.18, 3.3, 12.38], [7.38, 11.3, 12.78], [7.43, 6.28, 13.07], [1.74, 10.01, 13.82], [4.62, 5.06, 13.91], [1.68, 5.04, 13.88], [4.48, 10.02, 13.93], [7.33, 8.83, 14.44], [7.36, 13.57, 14.43], [3.14, 2.56, 15.12], [3.13, 7.4, 15.09], [0.21, 1.37, 15.82], [0.22, 6.25, 15.82], [6.04, 11.14, 15.87], [6.03, 6.27, 15.9], [3.12, 9.95, 16.51], [3.12, 5.08, 16.52], [7.38, 13.44, 17.28], [7.36, 8.57, 17.27], [1.75, 7.38, 17.91], [1.78, 2.51, 17.92], [4.46, 7.41, 17.96], [4.48, 12.29, 17.97], [7.38, 6.23, 18.58], [7.37, 11.1, 18.59], [3.12, 9.75, 19.34], [3.12, 4.87, 19.37], [0.2, 3.63, 19.98], [0.21, 8.52, 19.99], [6.03, 3.7, 20.06], [6.02, 8.58, 20.06], [3.12, 7.41, 20.68], [3.12, 2.52, 20.69], [7.38, 5.95, 21.37], [7.39, 10.93, 21.4], [1.72, 4.75, 21.91], [1.76, 9.66, 21.92], [4.54, 4.93, 22.08], [5.33, 11.27, 11.06]]}, "notes_on_the_results": {"doubts": ["For P in place of Al, with one Al vacancy, at the boundary: its route along [1-10] passes a form with an atom on another element's site, and such routes weren't sought systematically.", "For P in place of Al, with one Al vacancy, at the boundary: its route along [11-1] passes a form with an atom on another element's site, and such routes weren't sought systematically."]}, "run_times": ["search for forms and paths on the learned potential PET-MAD, 3 runs (137 atoms): 54 to 4,495 s each on 16 vCPUs (AMD EPYC 9755, Intel Xeon).", "r²SCAN relaxations of forms, paths and saddles in our DFT code, 18 runs (95 to 137 atoms): 106 to 722 s each on 8 vCPUs (AMD EPYC, AMD EPYC 9755, Intel Xeon).", "force constants on the learned potential PET-MAD, from which DFT's optimiser starts, 65 runs (137 atoms): 33 to 248 s each on 8 vCPUs (AMD EPYC, AMD EPYC 9755, Intel Xeon).", "search for forms and paths on the learned potential PET-MAD, 25 runs (95 to 137 atoms): 3 to 1,260 s each on 8 vCPUs (AMD EPYC, AMD EPYC 9755, Intel Xeon).", "r²SCAN relaxations of forms, paths and saddles in our DFT code, 67 runs (137 atoms): 8 to 114 s each on one H100.", "r²SCAN single point, with a search for lower electronic states, in our DFT code, 9 runs (137 atoms): 29 to 46 s each on one H100.", "PBEsol stresses of the perfect crystal, for its lattice, in our DFT code (6 atoms): 51 s on 16 vCPUs (AMD EPYC).", "PBEsol single point, with a search for lower electronic states, in our DFT code, 4 runs (137 atoms): 15 to 24 s each on one H100.", "RPBE stresses of the perfect crystal, for its lattice, in our DFT code (6 atoms): 49 s on 16 vCPUs (AMD EPYC).", "RPBE single point, with a search for lower electronic states, in our DFT code, 5 runs (137 to 138 atoms): 16 to 22 s each on one H100.", "r²SCAN single point, with a search for lower electronic states, in our DFT code (138 atoms): 25 s on one H200.", "PBEsol single point, with a search for lower electronic states, in our DFT code (138 atoms): 15 s on one H200.", "r²SCAN single point, with a search for lower electronic states, in our DFT code, 7 runs (95 to 96 atoms): 247 to 473 s each on 8 vCPUs (AMD EPYC, AMD EPYC 9755).", "PBEsol single point, with a search for lower electronic states, in our DFT code, 3 runs (95 to 96 atoms): 120 to 130 s each on 8 vCPUs (AMD EPYC).", "RPBE single point, with a search for lower electronic states, in our DFT code, 3 runs (95 to 96 atoms): 129 to 149 s each on 8 vCPUs (AMD EPYC, AMD EPYC 9755)."]}